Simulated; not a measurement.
{"material": "I-42d CdSiAs₂(101) on Fm-3m MgO(100)", "family": "junctions of semiconductors and insulators", "design": {"substrate": "MgO", "film": "CdSiAs2", "fit": 1}, "method": "One abrupt interface between two stoichiometric slabs in vacuum, at 0 K, with the film strained to the substrate. Indices are on the axes of each space group's standard setting. Each crystal was relaxed beforehand in r²SCAN+rVV10 in VASP. The learned potential PET-MAD ranked its faces and endings, and with D3 chose the arrangement, and but for magnetic metals and some other magnets set the film's thinning and inner displacements and each slab's far face, which DFT holds as they are. r²SCAN+rVV10 in our DFT code (PAW, 480 eV, dipole correction) relaxed up to 6 Å on each side of the interface, and the same atoms of each slab alone, for up to three pairs of endings. The values are those of the pair with the highest work of separation less the cost of its two cuts, which is the potential's less what the bare slabs gain in DFT. Band edges are those of the unstrained bulk crystals in HSE06, plus any spin–orbit shift from r²SCAN in VASP, lined up by the atoms' potentials in each slab's middle, and followed to the interface along any field there.", "check_against_measurements": {"summary": "The valence offsets were compared with published measurements on 103 pairs, whatever face was measured, and the conduction offsets on 40, many of them derived from measured gaps. They were 0.91 and 0.93 eV off (root mean square). Half of the valence offsets were within 0.38 eV, but 19 missed by over 1 eV, and the worst by 3.9 eV. Sorted afterwards, those with a face that is said to be made neutral by a partly filled plane, or with a warning of a field, did no better than predicting no change, and those with a gap of over 6 eV were about 1.2 eV off. The work and the dipole are unchecked. About a fifth of the library was added after this comparison: most of its magnets, ordered alloys and semimetals, every crystal of over 24 atoms, and those with Pr, Nd or a noble gas.", "properties": {"valence offset": {"bar": "missed, with a mean error in a change of 0.92 eV, against a bar of 0.35 and 1.76 for predicting no change", "least_change_taken_as_resolved": "0.95 eV"}, "conduction offset": {"bar": "missed, with a mean error in a change of 0.70 eV, against a bar of 0.35 and 1.42 for predicting no change", "least_change_taken_as_resolved": "0.95 eV"}}}, "known_limit": "Our DFT code often warns that a k-mesh, which is shifted off Γ, lacks the crystal's symmetry. For 107 bulk crystals with that warning, the HSE06 gaps were within 0.1 eV of VASP's. Its effect on the slabs is untested.", "warnings": ["Nothing tests how far the two crystals would react in time, or whether this interface could be grown. Other faces, endings or oxygen contents can give very different values."], "caution": "Some of these results are doubtful; see the notes after them.", "substrate": {"formula": "MgO", "space_group": "Fm-3m", "lattice_lengths_A": [4.185, 4.185, 4.185], "face": "(100)", "cells_in_the_ending": 1, "outer_planes_before_relaxing": "MgO, MgO at 2.1 Å", "on_the_relaxed_bare_face": "each element's outermost atom lies at a depth of 0.0 Å for O and 0.0 Å for Mg", "hse06_gap_eV": 6.69, "r2scan_rvv10_gap_without_spin_orbit_coupling_eV": 5.78, "spin_orbit_coupling_included": false, "bare_ionisation_energy_eV": 6.3, "bare_electron_affinity_eV": -0.39}, "film": {"formula": "CdSiAs2", "space_group": "I-42d", "lattice_lengths_A": [5.9, 5.9, 10.918], "face": "(101)", "cells_in_the_ending": 2, "outer_planes_before_relaxing": "Cd, As at 0.6 Å, Cd at 1.3 Å, As₂ at 2.2 Å", "on_the_relaxed_bare_face": "each element's outermost atom lies at a depth of 0.0 Å for As, 0.5 Å for Cd and 2.1 Å for Si", "note": "The lattice lengths are the unstrained crystal's, and the bare levels the strained film's.", "hse06_gap_eV": 1.45, "r2scan_rvv10_gap_without_spin_orbit_coupling_eV": 1.13, "spin_orbit_coupling_included": true, "bare_ionisation_energy_eV": 5.02, "bare_electron_affinity_eV": 3.57}, "fit": "2 cells of CdSiAs₂(101) on 8 of MgO(100), with [010] along [011], in 70.0 Å² and 224 atoms; the film is strained by +0.3% and −4.6% in the plane and +1.4% along its normal", "values": {"valence_offset_eV": 1.99, "conduction_offset_eV": -3.25, "work_of_separation_J_per_m2": 0.28, "shortest_distance_across_A": 2.45, "interface_dipole_eV": 0.71, "alignment": "straddling (type I), with the lower conduction edge in CdSiAs₂ and the higher valence edge in CdSiAs₂"}, "standard_errors": {}, "definitions": {"valence_offset_eV": "The film's valence edge less the substrate's.", "conduction_offset_eV": "The film's conduction edge less the substrate's.", "work_of_separation_J_per_m2": "The energy to part the interface into two relaxed slabs, with the film still strained.", "shortest_distance_across_A": "The shortest distance between an atom of the substrate and one of the film.", "interface_dipole_eV": "How far joining raises the film's levels against the substrate's, from where a common vacuum level puts them."}, "search": ["the learned potential PET-MAD, with D3's dispersion, relaxed 32 placings, and has a work of separation of 0.35 J/m² for this one", "MgO ends, before relaxing and in one cell of its face, in MgO, MgO at 2.1 Å", "CdSiAs₂(101) is made neutral by a partly filled outer plane, and ends, before relaxing and in 2 cells of its face, in Cd, As at 0.6 Å, Cd at 1.3 Å, As₂ at 2.2 Å"], "other_endings": [], "bonding": "shortest distance across 2.45 Å (Cd–O, the film's atom first); contacts within 1.17 times their covalent radii and 0.7 Å of both atoms' shortest: Cd–O 1.4 per nm² at 2.45 Å, As–Mg 1.4 per nm² at 2.73 Å", "structure": {"cell_A": [[5.918, 0.0, 0.0], [0.0, 11.836, 0.0], [0.0, 0.0, 60.48]], "symbols": "Mg O Mg O Mg O Mg O Mg O Mg O Mg O Mg O Mg O Mg O Mg O Mg O Mg O Mg O Mg O Mg O Mg O Mg O Mg O Mg O Mg O Mg O Mg O Mg O Mg O Mg O Mg O Mg O Mg O Mg O Mg O Mg O Mg O Mg O Mg O Mg O Mg O Mg O Mg O Mg O Mg O Mg O Mg O Mg O Mg O Mg O Mg O Mg O Mg O Mg O Mg O Mg O Mg O Mg O Mg O Mg O Mg O Mg O Mg O Mg O Mg O Mg O Mg O Mg O Mg O Mg O Mg O Mg O Mg O Mg O Mg O Mg O Cd As Cd As As Si Si As As Si Si As As Cd Cd As As Cd Cd As As Si Si As As Si Si As As Cd Cd As As Cd Cd As As Si Si As As Si Si As As Cd Cd As As Cd Cd As As Si Si As As Si Si As As Cd Cd As As Cd Cd As As Si Si As As Si Si As As Cd As Cd", "substrate_atoms": 144, "positions_from_the_learned_potential_A": [[5.92, 11.84, 7.3], [1.48, 1.48, 7.29], [1.48, 1.48, 9.39], [5.92, 11.84, 9.41], [2.96, 2.96, 11.49], [1.48, 1.48, 11.5], [1.48, 1.48, 13.59], [0.0, 2.96, 13.59], [0.0, 0.0, 15.68], [1.48, 1.48, 15.68], [1.48, 1.48, 17.77], [2.96, 0.0, 17.77], [0.0, 0.0, 19.87], [1.48, 1.48, 19.85], [1.48, 1.48, 21.97], [0.0, 0.01, 21.93], [5.91, 11.83, 24.07], [1.48, 1.48, 24.06], [5.92, 2.96, 7.3], [1.48, 4.44, 7.29], [1.48, 4.44, 9.39], [5.92, 2.96, 9.41], [2.96, 5.92, 11.49], [1.48, 4.44, 11.5], [1.48, 4.44, 13.59], [0.0, 5.92, 13.59], [0.0, 2.96, 15.68], [1.48, 4.44, 15.68], [1.48, 4.44, 17.77], [2.96, 2.96, 17.77], [0.0, 2.96, 19.88], [1.48, 4.44, 19.85], [1.48, 4.43, 21.98], [0.0, 2.96, 21.95], [0.0, 2.95, 24.08], [1.48, 4.44, 24.08], [5.92, 5.92, 7.3], [1.48, 7.4, 7.29], [1.48, 7.4, 9.39], [5.92, 5.92, 9.41], [2.96, 8.88, 11.49], [1.48, 7.4, 11.5], [1.48, 7.4, 13.59], [0.0, 8.88, 13.59], [0.0, 5.92, 15.68], [1.48, 7.4, 15.68], [1.48, 7.4, 17.77], [2.96, 5.92, 17.77], [0.0, 5.92, 19.88], [1.48, 7.39, 19.85], [1.48, 7.4, 21.98], [0.01, 5.92, 21.96], [5.91, 5.91, 24.05], [1.51, 7.38, 24.15], [5.92, 8.88, 7.3], [1.48, 10.36, 7.29], [1.48, 10.36, 9.39], [5.92, 8.88, 9.41], [2.96, 11.84, 11.49], [1.48, 10.36, 11.5], [1.48, 10.36, 13.59], [5.92, 11.84, 13.59], [0.0, 8.88, 15.68], [1.48, 10.36, 15.68], [1.48, 10.36, 17.77], [2.96, 8.88, 17.77], [0.0, 8.87, 19.88], [1.48, 10.35, 19.85], [1.48, 10.36, 21.97], [0.01, 8.87, 21.95], [5.9, 8.89, 24.11], [1.49, 10.36, 24.04], [2.96, 11.84, 7.3], [4.44, 1.48, 7.29], [4.44, 1.48, 9.39], [2.96, 11.84, 9.41], [5.92, 2.96, 11.49], [4.44, 1.48, 11.5], [4.44, 1.48, 13.59], [2.96, 2.96, 13.59], [2.96, 0.0, 15.68], [4.44, 1.48, 15.68], [4.44, 1.48, 17.77], [5.92, 0.0, 17.77], [2.96, 0.0, 19.87], [4.44, 1.48, 19.85], [4.44, 1.48, 21.97], [2.95, 0.01, 21.93], [2.96, 0.0, 24.03], [4.44, 1.48, 24.06], [2.96, 2.96, 7.3], [4.44, 4.44, 7.29], [4.44, 4.44, 9.39], [2.96, 2.96, 9.41], [5.92, 5.92, 11.49], [4.44, 4.44, 11.5], [4.44, 4.44, 13.59], [2.96, 5.92, 13.59], [2.96, 2.96, 15.68], [4.44, 4.44, 15.68], [4.44, 4.44, 17.77], [5.92, 2.96, 17.77], [2.96, 2.96, 19.88], [4.44, 4.44, 19.86], [4.44, 4.43, 21.97], [2.96, 2.96, 21.95], [2.96, 2.95, 24.06], [4.45, 4.43, 24.07], [2.96, 5.92, 7.3], [4.44, 7.4, 7.29], [4.44, 7.4, 9.39], [2.96, 5.92, 9.41], [5.92, 8.88, 11.49], [4.44, 7.4, 11.5], [4.44, 7.4, 13.59], [2.96, 8.88, 13.59], [2.96, 5.92, 15.68], [4.44, 7.4, 15.68], [4.44, 7.4, 17.77], [5.92, 5.92, 17.77], [2.96, 5.92, 19.88], [4.44, 7.39, 19.85], [4.44, 7.4, 21.97], [2.96, 5.91, 21.95], [2.98, 5.9, 24.07], [4.43, 7.38, 24.02], [2.96, 8.88, 7.3], [4.44, 10.36, 7.29], [4.44, 10.36, 9.39], [2.96, 8.88, 9.41], [5.92, 11.84, 11.49], [4.44, 10.36, 11.5], [4.44, 10.36, 13.59], [2.96, 11.84, 13.59], [2.96, 8.88, 15.68], [4.44, 10.36, 15.68], [4.44, 10.36, 17.77], [5.92, 8.88, 17.77], [2.96, 8.88, 19.87], [4.44, 10.35, 19.85], [4.44, 10.36, 21.95], [2.95, 8.87, 21.94], [2.99, 8.9, 24.03], [4.42, 10.39, 23.97], [4.48, 6.58, 52.69], [2.56, 5.07, 53.19], [4.19, 3.42, 51.9], [2.9, 1.18, 51.6], [0.42, 7.67, 51.37], [4.31, 11.54, 50.53], [1.69, 5.68, 51.1], [0.38, 3.83, 50.37], [3.3, 9.51, 50.62], [1.63, 1.95, 49.76], [4.68, 7.86, 49.68], [0.23, 0.14, 49.25], [3.14, 6.12, 49.27], [1.79, 9.98, 48.46], [4.63, 4.17, 48.35], [2.86, 2.32, 47.77], [5.87, 8.26, 47.7], [4.67, 0.49, 47.11], [1.71, 6.41, 47.11], [3.12, 10.42, 46.2], [0.16, 4.5, 46.2], [4.63, 8.69, 45.78], [1.67, 2.77, 45.78], [0.4, 0.95, 45.11], [3.35, 6.87, 45.11], [1.67, 10.96, 44.44], [4.63, 5.04, 44.44], [0.16, 9.24, 44.02], [3.12, 3.32, 44.02], [1.71, 7.32, 43.12], [4.67, 1.41, 43.12], [2.87, 11.45, 42.48], [5.83, 5.53, 42.48], [4.67, 9.65, 41.84], [1.71, 3.73, 41.84], [3.12, 7.74, 40.94], [0.16, 1.82, 40.94], [4.63, 6.01, 40.51], [1.67, 0.1, 40.51], [0.4, 10.11, 39.85], [3.35, 4.19, 39.85], [1.67, 8.29, 39.18], [4.63, 2.37, 39.18], [0.16, 6.56, 38.75], [3.12, 0.64, 38.75], [1.71, 4.65, 37.85], [4.67, 10.57, 37.85], [2.87, 8.77, 37.21], [5.83, 2.85, 37.21], [4.67, 6.98, 36.58], [1.71, 1.06, 36.58], [3.12, 5.07, 35.67], [0.16, 10.98, 35.67], [4.63, 3.34, 35.25], [1.67, 9.26, 35.25], [0.4, 7.43, 34.58], [3.35, 1.52, 34.58], [1.67, 5.61, 33.91], [4.63, 11.53, 33.91], [0.16, 3.89, 33.49], [3.12, 9.8, 33.49], [1.71, 1.97, 32.59], [4.67, 7.89, 32.59], [2.91, 6.03, 31.98], [5.82, 0.18, 31.92], [4.75, 4.3, 31.22], [1.65, 10.16, 31.37], [3.17, 2.33, 30.42], [0.22, 8.16, 30.46], [4.6, 0.54, 29.91], [1.72, 6.42, 30.0], [0.32, 4.8, 29.04], [3.36, 10.46, 29.39], [1.38, 2.8, 29.08], [4.62, 8.57, 28.72], [5.87, 1.31, 28.05], [3.37, 6.6, 28.3], [1.29, 10.92, 27.92], [5.55, 9.29, 26.75], [1.52, 7.62, 26.87]], "relaxed_positions_A": [[5.92, 11.84, 7.3], [1.48, 1.48, 7.29], [1.48, 1.48, 9.39], [5.92, 11.84, 9.41], [2.96, 2.96, 11.49], [1.48, 1.48, 11.5], [1.48, 1.48, 13.59], [0.0, 2.96, 13.59], [0.0, 0.0, 15.68], [1.48, 1.48, 15.68], [1.48, 1.48, 17.77], [2.96, 0.0, 17.77], [0.0, 0.0, 19.87], [1.48, 1.48, 19.87], [1.48, 1.48, 21.98], [0.01, 0.01, 21.96], [5.91, 11.84, 24.07], [1.48, 1.48, 24.1], [5.92, 2.96, 7.3], [1.48, 4.44, 7.29], [1.48, 4.44, 9.39], [5.92, 2.96, 9.41], [2.96, 5.92, 11.49], [1.48, 4.44, 11.5], [1.48, 4.44, 13.59], [0.0, 5.92, 13.59], [0.0, 2.96, 15.68], [1.48, 4.44, 15.68], [1.48, 4.44, 17.77], [2.96, 2.96, 17.77], [0.0, 2.96, 19.88], [1.48, 4.44, 19.87], [1.48, 4.43, 21.99], [0.0, 2.96, 21.97], [0.0, 2.95, 24.09], [1.48, 4.44, 24.11], [5.92, 5.92, 7.3], [1.48, 7.4, 7.29], [1.48, 7.4, 9.39], [5.92, 5.92, 9.41], [2.96, 8.88, 11.49], [1.48, 7.4, 11.5], [1.48, 7.4, 13.59], [0.0, 8.88, 13.59], [0.0, 5.92, 15.68], [1.48, 7.4, 15.68], [1.48, 7.4, 17.77], [2.96, 5.92, 17.77], [0.0, 5.92, 19.87], [1.48, 7.39, 19.87], [1.49, 7.4, 21.96], [0.02, 5.92, 21.99], [5.9, 5.89, 24.07], [1.51, 7.39, 24.27], [5.92, 8.88, 7.3], [1.48, 10.36, 7.29], [1.48, 10.36, 9.39], [5.92, 8.88, 9.41], [2.96, 11.84, 11.49], [1.48, 10.36, 11.5], [1.48, 10.36, 13.59], [5.92, 11.84, 13.59], [0.0, 8.88, 15.68], [1.48, 10.36, 15.68], [1.48, 10.36, 17.77], [2.96, 8.88, 17.77], [0.0, 8.88, 19.87], [1.48, 10.35, 19.87], [1.48, 10.36, 21.98], [0.02, 8.86, 21.98], [5.89, 8.9, 24.09], [1.5, 10.36, 24.08], [2.96, 11.84, 7.3], [4.44, 1.48, 7.29], [4.44, 1.48, 9.39], [2.96, 11.84, 9.41], [5.92, 2.96, 11.49], [4.44, 1.48, 11.5], [4.44, 1.48, 13.59], [2.96, 2.96, 13.59], [2.96, 0.0, 15.68], [4.44, 1.48, 15.68], [4.44, 1.48, 17.77], [5.92, 0.0, 17.77], [2.96, 0.0, 19.87], [4.44, 1.48, 19.87], [4.44, 1.48, 21.98], [2.96, 0.01, 21.95], [2.97, 0.01, 24.04], [4.44, 1.48, 24.09], [2.96, 2.96, 7.3], [4.44, 4.44, 7.29], [4.44, 4.44, 9.39], [2.96, 2.96, 9.41], [5.92, 5.92, 11.49], [4.44, 4.44, 11.5], [4.44, 4.44, 13.59], [2.96, 5.92, 13.59], [2.96, 2.96, 15.68], [4.44, 4.44, 15.68], [4.44, 4.44, 17.77], [5.92, 2.96, 17.77], [2.96, 2.96, 19.88], [4.44, 4.44, 19.88], [4.44, 4.43, 21.99], [2.96, 2.96, 21.97], [2.96, 2.95, 24.08], [4.44, 4.43, 24.1], [2.96, 5.92, 7.3], [4.44, 7.4, 7.29], [4.44, 7.4, 9.39], [2.96, 5.92, 9.41], [5.92, 8.88, 11.49], [4.44, 7.4, 11.5], [4.44, 7.4, 13.59], [2.96, 8.88, 13.59], [2.96, 5.92, 15.68], [4.44, 7.4, 15.68], [4.44, 7.4, 17.77], [5.92, 5.92, 17.77], [2.96, 5.91, 19.88], [4.44, 7.4, 19.88], [4.44, 7.39, 21.98], [2.95, 5.92, 21.98], [2.99, 5.89, 24.08], [4.44, 7.38, 24.05], [2.96, 8.88, 7.3], [4.44, 10.36, 7.29], [4.44, 10.36, 9.39], [2.96, 8.88, 9.41], [5.92, 11.84, 11.49], [4.44, 10.36, 11.5], [4.44, 10.36, 13.59], [2.96, 11.84, 13.59], [2.96, 8.88, 15.68], [4.44, 10.36, 15.68], [4.44, 10.36, 17.77], [5.92, 8.88, 17.77], [2.96, 8.88, 19.87], [4.44, 10.35, 19.87], [4.44, 10.37, 21.96], [2.95, 8.86, 21.97], [3.01, 8.91, 24.05], [4.43, 10.39, 24.0], [4.44, 6.6, 52.73], [2.51, 5.09, 53.23], [4.14, 3.45, 51.94], [2.85, 1.2, 51.64], [0.38, 7.69, 51.42], [4.26, 11.56, 50.57], [1.64, 5.7, 51.14], [0.33, 3.86, 50.41], [3.26, 9.53, 50.66], [1.58, 1.98, 49.81], [4.64, 7.88, 49.72], [0.18, 0.16, 49.29], [3.1, 6.14, 49.31], [1.74, 10.0, 48.51], [4.58, 4.19, 48.4], [2.82, 2.34, 47.81], [5.82, 8.29, 47.75], [4.62, 0.51, 47.15], [1.66, 6.43, 47.15], [3.08, 10.44, 46.25], [0.12, 4.52, 46.25], [4.58, 8.71, 45.82], [1.62, 2.79, 45.82], [0.35, 0.97, 45.15], [3.31, 6.89, 45.15], [1.62, 10.98, 44.49], [4.58, 5.07, 44.49], [0.12, 9.26, 44.06], [3.08, 3.34, 44.06], [1.66, 7.35, 43.16], [4.62, 1.43, 43.16], [2.82, 11.47, 42.52], [5.78, 5.55, 42.52], [4.62, 9.67, 41.88], [1.66, 3.76, 41.88], [3.08, 7.76, 40.98], [0.12, 1.85, 40.98], [4.58, 6.04, 40.56], [1.62, 0.12, 40.56], [0.35, 10.13, 39.89], [3.31, 4.21, 39.89], [1.62, 8.31, 39.22], [4.58, 2.39, 39.22], [0.12, 6.58, 38.8], [3.08, 0.66, 38.8], [1.66, 4.67, 37.89], [4.62, 10.59, 37.89], [2.82, 8.79, 37.26], [5.78, 2.88, 37.26], [4.62, 7.0, 36.62], [1.66, 1.08, 36.62], [3.08, 5.09, 35.72], [0.12, 11.01, 35.72], [4.58, 3.36, 35.29], [1.62, 9.28, 35.29], [0.35, 7.46, 34.62], [3.31, 1.54, 34.62], [1.62, 5.63, 33.96], [4.58, 11.55, 33.96], [0.12, 3.91, 33.53], [3.08, 9.83, 33.53], [1.66, 2.0, 32.63], [4.62, 7.91, 32.63], [2.85, 6.06, 32.0], [5.77, 0.18, 31.97], [4.7, 4.35, 31.27], [1.61, 10.17, 31.4], [3.16, 2.34, 30.46], [0.16, 8.18, 30.5], [4.55, 0.5, 29.97], [1.66, 6.44, 30.02], [0.27, 4.79, 29.09], [3.29, 10.46, 29.41], [1.28, 2.77, 29.25], [4.58, 8.58, 28.75], [5.83, 1.29, 28.13], [3.29, 6.64, 28.31], [1.25, 10.88, 27.89], [5.47, 9.29, 26.76], [1.5, 7.63, 26.7]], "largest_force_eV_per_A": 0.067}, "notes_on_the_results": {"warnings": ["CdSiAs₂'s bare levels, and so the dipole, are those of its partly filled plane, and may be far from a real surface's. So may the line-up, where the crystals hardly bond."]}, "run_times": ["structure search with the learned potential PET-MAD and D3 (224 atoms): 275 s on 16 vCPUs (Intel Xeon).", "r²SCAN+rVV10 potentials and edges of a bulk crystal in our DFT code, 2 runs (2 to 8 atoms): 6 to 9 s each on 16 vCPUs (Intel Xeon).", "HSE06 band edges of a bulk crystal in our DFT code, 2 runs (2 to 8 atoms): 4 to 12 s each on 16 vCPUs (AMD EPYC).", "r²SCAN+rVV10 relaxation of a slab in our DFT code, 3 runs (80 to 224 atoms): 153 to 2,225 s each on 16 vCPUs (AMD EPYC, Intel Xeon).", "r²SCAN+rVV10 single point of a slab in our DFT code, 3 runs (80 to 224 atoms): 34 to 290 s each on 16 vCPUs (AMD EPYC, Intel Xeon)."]}